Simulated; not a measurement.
{"series": "Local modes of C_i–N_i in 4H-SiC, by charge", "what_changes": "the charge", "about": "These values are gathered from the members' own records, and the series may have further members that aren't given here. A pair of members is compared in the methods that have both. The methods disagree on it if two put it in opposite orders, each by more than any stated margin, and it's otherwise too close to tell if one is within that margin. Signs are counted likewise. A percentage is null where the mean size is within the margin. Agreement between methods doesn't show that they're right.", "quantities": [{"quantity": "the harmonic wavenumber of the highest local vibrational mode of the defect's light atoms and their neighbours, in cm⁻¹", "methods_and_checks": ["Plane-wave PAW DFT in VASP, by finite displacements, in cells of 64 to 224 sites. Each method relaxes the defect itself, on one fixed lattice. A mode counts as local only outside the host's phonon bands, so a defect with none may still vibrate faster than one whose mode lies in a gap between them. Another method's value is for the mode that is highest in r²SCAN, though it may not be that method's own highest. It's r²SCAN's value times their ratio, which may be from a smaller cell or fewer k-points. A small v is a vacancy. For modes of heavier atoms, r²SCAN passed a check against 45 measured lines in semiconductors, with none in an oxide. It found no mode for one. Its harmonic values of the rest were 2.0% off on average and 9% at worst, and its changes between defects in one host were 8% off, with the right sign in 269 of the 270 that were over 3%. HSE06 was about 2% off, and PBEsol and RPBE 3 to 4% too low."], "members": [{"member": "-1", "note": "In r²SCAN it lies 38% above the host's phonon bands. The light atom with the largest share is N (47%), which is nearest to C at 1.45 Å and Si at 1.65 Å.", "r²SCAN": 1316.0, "HSE06": 1334.0, "PBEsol": 1298.0, "RPBE": 1293.0}, {"member": "+1", "note": "In r²SCAN it lies 70% above the host's phonon bands. The light atom with the largest share is C (61%), which is nearest to C at 1.34 Å and C at 1.42 Å.", "r²SCAN": 1621.0, "HSE06": 1656.0, "PBEsol": 1602.0, "RPBE": 1596.0}], "agreement": {"margin": 10.0, "all methods": {"on_each_member's_sign": {"agree": 2, "disagree": 0}, "on_each_pair's_order": {"agree": 1, "disagree": 0}}, "HSE06 against r²SCAN": {"on_each_member's_sign": {"agree": 2, "disagree": 0}, "on_each_pair's_order": {"agree": 1, "disagree": 0}, "mean_difference": 26.5, "mean_absolute_difference_as_percent_of_the_mean_size": 1.8, "mean_absolute_difference_in_changes_between_members_as_percent_of_their_mean_size": 5.6}, "PBEsol against r²SCAN": {"on_each_member's_sign": {"agree": 2, "disagree": 0}, "on_each_pair's_order": {"agree": 1, "disagree": 0}, "mean_difference": -18.5, "mean_absolute_difference_as_percent_of_the_mean_size": 1.3, "mean_absolute_difference_in_changes_between_members_as_percent_of_their_mean_size": 0.3}, "RPBE against r²SCAN": {"on_each_member's_sign": {"agree": 2, "disagree": 0}, "on_each_pair's_order": {"agree": 1, "disagree": 0}, "mean_difference": -24.0, "mean_absolute_difference_as_percent_of_the_mean_size": 1.6, "mean_absolute_difference_in_changes_between_members_as_percent_of_their_mean_size": 0.7}}}]}